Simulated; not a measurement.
{"property": "how strain changes a point defect's energies", "host": "rutile SnO2", "formula": "SnO2", "defect": "Tc on a site of Sn", "symbol": "Tc_Sn", "method": "Plane-wave PAW DFT, in a supercell of 120 sites with one k-point away from Γ, Gaussian smearing of 0.01 eV and no symmetry, at 0 K and without vibrations, dispersion or spin–orbit coupling. Each charge starts from its own lowest site, structure and spin, which a search of many sites, rebonded shapes and random moves had found in r²SCAN and HSE06, without strain. HSE06 relaxed the atoms to 0.005 eV/Å without strain, and to 0.01 at each strain of the series. DD-r²SCAN and r²SCAN each moved the atoms again, without strain. Each method has its own lattice and elastic constants, and its cutoff's middle is 510 eV in HSE06, 570 eV in DD-r²SCAN and 570 eV in r²SCAN. DD-r²SCAN is a dielectric-dependent global hybrid on r²SCAN, whose 24.3% of exact exchange is the inverse of r²SCAN's optical permittivity. G₀W₀ gives only the slope of the host's gap, on r²SCAN's orbitals and lattice and among 4×4×4 k-points, and warned that its gap or screening isn't converged. Each relaxed cell was searched for lower electronic states, with an open shell's net spin held. A strained one starts from the unstrained structure and magnetic order, so another form may come lower under strain. Dipoles come from the stress less the perfect supercell's, averaged over the defect's own symmetry. Charged formation energies have Kumagai and Oba's correction, with r²SCAN's static permittivity and its slope in the strain. Their dipoles take the band edge's own slope, in place of the program's estimated offset.", "known_error": "Against measurements, and as a share of their mean size, HSE06 missed the volumes of 12 dopants in Si, Ge, GaAs and diamond by 20% on average, the pressure shifts of 16 levels in Si, Ge, GaAs and InP by 19%, and the traceless dipoles of 6 defects in Si and diamond by 26%, with every clear sign right. Most of those levels' shifts are largely the band's own. No other host was checked, and so no oxide or nitride.", "definitions": "Strain and stress are positive in tension. The conventional cell's a lies along x and its b in the plane of x and y, and tensors are listed as xx, yy, zz, yz, xz and xy. The elastic dipole is minus the formation energy's slope in the strain, with the atoms' chemical potentials fixed. The relaxation volume is that energy's slope in the pressure, where 1 Å³ is 6.24 meV/GPa. It's the crystal's change of volume at a fixed number of sites. An atom's listed neighbours are only its nearest, and may leave out bonds that are over about a tenth longer. A charged defect's values depend on where its electrons go, and have the Fermi level tied to the valence band's top unless they name the conduction band. Where a strain splits either edge, dipoles and slopes take its mean, while the series takes the highest valence state and the lowest conduction one. Under biaxial strain the crystal is a film on the named plane with a free face, and under uniaxial stress a bar along the named direction with free sides, both by linear elasticity. The values hold only for the printed form and its copies under the host's symmetry. Any form on an unlike site or along an unlike bond wasn't strained, though it can lie close in energy and have slopes of the other sign.", "notes": ["All the methods share a supercell and k-point that needn't have the host's symmetry. Where an unpaired electron has nearly equal orbitals to choose from, that can pick one or turn the dipole."], "host_crystal": {"space_group": "P4_2/mnm", "a_b_c_Å": {"HSE06": [4.755, 4.755, 3.188], "DD-r²SCAN": [4.721, 4.721, 3.172], "r²SCAN": [4.76, 4.76, 3.201]}, "volume_per_atom_Å3": {"HSE06": 12.01, "DD-r²SCAN": 11.78, "r²SCAN": 12.08}, "bulk_modulus_GPa": {"HSE06": 206, "DD-r²SCAN": 227, "r²SCAN": 203}, "elastic_constants_in_HSE06_GPa": {"C11": 259, "C12": 173, "C13": 155, "C33": 454, "C44": 101, "C66": 206}, "band_gap_eV": {"HSE06": 2.94, "DD-r²SCAN": 4.32, "r²SCAN": 1.78}, "gap_under_pressure_meV_per_GPa": {"HSE06": 55.0, "DD-r²SCAN": 53.7, "r²SCAN": 53.5, "G₀W₀": 69.0}, "dipole_to_add_per_unit_charge_for_the_conduction_band_in_HSE06_eV": [10.5, 10.5, 15.2, 0.0, 0.0, 0.0]}, "states": [{"charge": 2, "net_spin_μB": 1, "structure_in_HSE06": {"point_group_within_0.04_Å": "mmm", "in_words": "One Tc has 6 O at 1.89 to 1.92 Å, and lies on a site of Sn, which in the perfect crystal has 6 neighbours at a mean 2.06 Å. The largest moments, in μB, are 0.83 on Tc.", "nearest_atoms_Å": ["Tc 0.00 0.00 0.00", "O -1.33 -1.34 0.00", "O 1.33 1.34 0.00", "O -0.88 0.88 1.46", "O 0.88 -0.88 -1.47", "O 0.88 -0.88 1.47", "O -0.88 0.88 -1.47"]}, "Bader_charges_and_volumes_in_HSE06": "Tc +2.69 e and 8.9 Å³; the perfect host's O -1.32 e and 13.1 Å³; the perfect host's Sn +2.64 e and 9.8 Å³", "elastic_dipole_eV": {"HSE06": [-7.4, -7.4, -6.0, 0.0, 0.0, -3.4], "DD-r²SCAN": [-8.0, -8.0, -5.9, 0.0, 0.0, -3.3], "r²SCAN": [-7.0, -7.0, -5.0, 0.0, 0.0, -3.3]}, "relaxation_volume_Å3": {"HSE06": -5.6, "DD-r²SCAN": -5.4, "r²SCAN": -5.2}, "relaxation_volume_with_the_Fermi_level_at_the_conduction_band_Å3": {"HSE06": 12.1, "DD-r²SCAN": 11.9, "r²SCAN": 11.9}, "slopes_of_the_formation_energy": {"meV_per_%_of_biaxial_strain": {"(0 0 1)": {"HSE06": 107, "DD-r²SCAN": 118, "r²SCAN": 104}}, "meV_per_%_of_strain_under_uniaxial_stress": {"[1 0 0]": {"HSE06": 22, "DD-r²SCAN": 24, "r²SCAN": 21}}}}, {"charge": 1, "net_spin_μB": 2, "structure_in_HSE06": {"point_group_within_0.04_Å": "2/m", "in_words": "One Tc has 6 O at 1.93 to 2.00 Å, and lies on a site of Sn, which in the perfect crystal has 6 neighbours at a mean 2.06 Å. The largest moments, in μB, are 1.59 on Tc.", "nearest_atoms_Å": ["Tc 0.00 0.00 0.00", "O 0.88 -0.88 1.48", "O -0.88 0.88 -1.48", "O -1.38 -1.38 0.00", "O 1.38 1.38 0.00", "O -0.90 0.90 1.53", "O 0.90 -0.90 -1.53"]}, "Bader_charges_and_volumes_in_HSE06": "Tc +2.50 e and 9.7 Å³", "elastic_dipole_eV": {"HSE06": [-6.5, -6.5, -6.5, 1.0, -1.0, -2.5], "DD-r²SCAN": [-6.6, -6.6, -6.3, 1.0, -1.0, -2.4], "r²SCAN": [-6.0, -6.0, -5.5, 0.4, -0.4, -2.2]}, "relaxation_volume_Å3": {"HSE06": -5.0, "DD-r²SCAN": -4.6, "r²SCAN": -4.7}, "relaxation_volume_with_the_Fermi_level_at_the_conduction_band_Å3": {"HSE06": 3.8, "DD-r²SCAN": 4.0, "r²SCAN": 3.9}, "slopes_of_the_formation_energy": {"meV_per_%_of_biaxial_strain": {"(0 0 1)": {"HSE06": 85, "DD-r²SCAN": 89, "r²SCAN": 83}}, "meV_per_%_of_strain_under_uniaxial_stress": {"[1 0 0]": {"HSE06": 18, "DD-r²SCAN": 18, "r²SCAN": 17}}}}, {"charge": 0, "net_spin_μB": 3, "structure_in_HSE06": {"point_group_within_0.04_Å": "mmm", "in_words": "One Tc has 6 O at 2.02 Å, and lies on a site of Sn, which in the perfect crystal has 6 neighbours at a mean 2.06 Å. The largest moments, in μB, are 2.42 on Tc.", "nearest_atoms_Å": ["Tc 0.00 0.00 0.00", "O -1.43 -1.43 0.00", "O -0.90 0.91 1.56", "O 0.90 -0.91 -1.56", "O 0.90 -0.91 1.56", "O 1.43 1.43 0.00", "O -0.90 0.91 -1.56"]}, "Bader_charges_and_volumes_in_HSE06": "Tc +2.26 e and 10.7 Å³", "elastic_dipole_eV": {"HSE06": [-3.7, -3.7, -4.0, 0.0, 0.0, -0.2], "DD-r²SCAN": [-3.4, -3.4, -3.6, 0.0, 0.0, -0.2], "r²SCAN": [-3.2, -3.2, -3.4, 0.0, 0.0, -0.2]}, "relaxation_volume_Å3": {"HSE06": -2.9, "DD-r²SCAN": -2.4, "r²SCAN": -2.6}, "slopes_of_the_formation_energy": {"meV_per_%_of_biaxial_strain": {"(0 0 1)": {"HSE06": 46, "DD-r²SCAN": 42, "r²SCAN": 40}}, "meV_per_%_of_strain_under_uniaxial_stress": {"[1 0 0]": {"HSE06": 10, "DD-r²SCAN": 8, "r²SCAN": 8}}}}], "levels": [{"transition": "(+2/+1)", "above_the_valence_band_eV": {"HSE06": 0.86, "DD-r²SCAN": 1.14, "r²SCAN": 0.32}, "growth_of_its_distance_from_the_valence_band_meV_per_GPa": {"HSE06": 3, "DD-r²SCAN": 4, "r²SCAN": 3}, "growth_of_its_distance_from_the_conduction_band_meV_per_GPa": {"HSE06": 52, "DD-r²SCAN": 49, "r²SCAN": 50}}, {"transition": "(+1/0)", "above_the_valence_band_eV": {"HSE06": 1.53, "DD-r²SCAN": 1.85, "r²SCAN": 0.97}, "growth_of_its_distance_from_the_valence_band_meV_per_GPa": {"HSE06": 13, "DD-r²SCAN": 14, "r²SCAN": 13}, "growth_of_its_distance_from_the_conduction_band_meV_per_GPa": {"HSE06": 42, "DD-r²SCAN": 40, "r²SCAN": 40}}], "agreement_of_the_methods": "Each of the defect's volumes and slopes has 3 methods. Of the 15 that aren't close to zero, they agree on every sign, and their range is a median 7% of the largest size. They agree on the order of the charges' volumes.", "series_in_HSE06": {"hydrostatic_pressure": {"volume_change_%": [-1.5, 0.0, 1.5], "pressure_GPa": [3.22, 0.0, -2.96], "band_gap_eV": [3.117, 2.944, 2.778], "charge_+2": {"change_in_formation_energy_meV": [-107, 0, 99], "the_same_at_the_conduction_band_meV": [239, 0, -234], "mean_distance_from_Tc_to_its_6_nearest_O_Å": [1.904, 1.909, 1.915]}, "charge_+1": {"change_in_formation_energy_meV": [-99, 0, 93], "the_same_at_the_conduction_band_meV": [74, 0, -73], "mean_distance_from_Tc_to_its_6_nearest_O_Å": [1.952, 1.959, 1.966]}, "charge_0": {"change_in_formation_energy_meV": [-56, 0, 55], "mean_distance_from_Tc_to_its_6_nearest_O_Å": [2.008, 2.017, 2.026]}, "(+2/+1)_above_the_valence_band_eV": [0.864, 0.856, 0.851], "(+1/0)_above_the_valence_band_eV": [1.571, 1.528, 1.49]}, "biaxial_strain_on_(0 0 1)": {"strain_%": [-2.0, -1.0, 0.0, 1.0, 2.0], "stress_GPa": [-6.99, -3.38, 0.0, 3.14, 6.02], "volume_change_per_unit_strain": 1.32, "band_gap_eV": [3.184, 3.058, 2.944, 2.844, 2.76], "rise_of_the_valence_top_beyond_its_mean_slope_meV": [-8, -2, 0, -2, -9], "charge_+2": {"change_in_formation_energy_meV": [-243, -112, 0, 92, 159], "the_same_at_the_conduction_band_meV": [237, 115, 0, -109, -210], "mean_distance_from_Tc_to_its_6_nearest_O_Å": [1.902, 1.906, 1.909, 1.913, 1.916]}, "charge_+1": {"change_in_formation_energy_meV": [-192, -90, 0, 77, 140], "the_same_at_the_conduction_band_meV": [47, 23, 0, -23, -45], "mean_distance_from_Tc_to_its_6_nearest_O_Å": [1.949, 1.954, 1.959, 1.964, 1.969]}, "charge_0": {"change_in_formation_energy_meV": [-94, -46, 0, 45, 90], "mean_distance_from_Tc_to_its_6_nearest_O_Å": [2.004, 2.011, 2.017, 2.023, 2.029]}, "(+2/+1)_above_the_valence_band_eV": [0.907, 0.878, 0.856, 0.842, 0.837], "(+1/0)_above_the_valence_band_eV": [1.627, 1.572, 1.528, 1.497, 1.478]}, "uniaxial_stress_along_[1 0 0]": {"strain_%": [-1.0, 0.0, 1.0], "stress_GPa": [-1.34, 0.0, 1.36], "volume_change_per_unit_strain": 0.27, "band_gap_eV": [2.968, 2.944, 2.923], "charge_+2": {"change_in_formation_energy_meV": [-27, 0, 17], "the_same_at_the_conduction_band_meV": [20, 0, -25], "mean_distance_from_Tc_to_its_6_nearest_O_Å": [1.909, 1.909, 1.91]}, "charge_+1": {"change_in_formation_energy_meV": [-20, 0, 15], "the_same_at_the_conduction_band_meV": [4, 0, -6], "mean_distance_from_Tc_to_its_6_nearest_O_Å": [1.958, 1.959, 1.96]}, "charge_0": {"change_in_formation_energy_meV": [-10, 0, 9], "mean_distance_from_Tc_to_its_6_nearest_O_Å": [2.016, 2.017, 2.018]}, "(+2/+1)_above_the_valence_band_eV": [0.863, 0.856, 0.854], "(+1/0)_above_the_valence_band_eV": [1.538, 1.528, 1.522]}}, "run_times": ["HSE06 relaxation and search for lower states of the perfect supercell, in the DFT code (120 atoms): 27 s on one H200.", "HSE06 relaxation and search for lower states, in the DFT code, 3 runs (120 atoms): 24 to 39 s each on one H100.", "HSE06 relaxations and searches for lower states under strain of the perfect supercell, in the DFT code, 2 runs (120 atoms): 42 to 43 s each on one H200.", "HSE06 relaxations and searches for lower states under strain of the perfect supercell, in the DFT code (120 atoms): 67 s on one H100.", "HSE06 relaxations and searches for lower states under strain, in the DFT code, 3 runs (120 atoms): 142 to 239 s each on one H100.", "DD-r²SCAN relaxation and search for lower states of the perfect supercell, in the DFT code (120 atoms): 31 s on one H200.", "DD-r²SCAN relaxation and search for lower states, in the DFT code, 3 runs (120 atoms): 31 to 54 s each on one H100.", "r²SCAN relaxation and search for lower states of the perfect supercell, in the DFT code (120 atoms): 69 s on 8 vCPUs (AMD EPYC).", "r²SCAN relaxation and search for lower states, in the DFT code, 3 runs (120 atoms): 205 to 422 s each on 8 vCPUs (AMD EPYC 9755)."]}